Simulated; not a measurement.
{"film": "amorphous In–Ga–Zn oxide (In:Ga:Zn = 10:1:1)", "defect": "an oxygen vacancy", "series": "Oxygen vacancies in amorphous In–Ga–Zn oxide (In:Ga:Zn = 10:1:1), from site to site", "method": "Plane-wave PAW DFT in our DFT code, at the one k-point (¼, ¼, ¼) and at the film's own fixed lattice. r²SCAN found the structures, with the middle of a smooth cutoff at 330 eV in the searches and then at 540 eV. HSE06, DD-PBE0 and HISS are single points at those structures, at 510 eV. DD-PBE0 has 1/ε∞ = 0.25 of exact exchange, by the film's calculated ε∞, and HISS is a double range-separated hybrid. An even number of electrons was relaxed without spin, and then tested for a lower magnetic state in r²SCAN, but in the hybrids only at saddles with a narrow gap. \"HSE06, relaxed\" is no single point, but has each structure converged again in HSE06. At each charge DFT relaxed starting structures about the site, and for a full shell that stayed there a learned potential proposed more. The lowest form at the site was taken, which needn't be the lowest in the cell. Where hops were searched, it then settled, step by step, into any lower minimum that it reaches with its electrons kept, either over less than 0.2 eV or, if that minimum is no hop away, by a way no higher than its lowest hop. Values are for the settled form unless they say otherwise. A vacancy lies at that O site of the perfect film which is left over when all O are matched to those by the least movement, so it can move while trapped electrons stay on some of the same metals. An ionised one often settles at another site, and its main level then includes that move. Annealing, which wasn't done, would let an ionised one find lower sites and the glass close up further about it, and so raise its levels. A hop moves an O or H by over 1.5 Å to another site, or changes what an H is bonded to. It keeps any trapped electrons at every minimum and saddle on its way, and in r²SCAN has a barrier back of at least 0.15 eV. Its barrier is r²SCAN's highest saddle over the start, with no zero-point energy or correction for images. Where it has several, those within 0.1 eV of that one were tested too, and some lower ones, as where its prefactor is large. Its rate adds the waiting time over any of them that lengthens the wait by a quarter or more in some method. An untested one may still be the slowest. A rate is along that one way, and counts no time in any minimum but the start. A hop's end may fall further. A single hop may be undone, so these aren't the activation energies of diffusion. Climbing-image nudged elastic bands (NEBs) ran towards the likeliest neighbouring minima. A saddle was sought at each hump, and any that converged was relaxed down both sides, until saddles, or NEBs with no hump, joined the two ends, or a few rounds had run. The lowest hops found are given, with each sort of end in turn. Rates are from harmonic transition-state theory with quantum modes and no thermal expansion, times Skodje and Truhlar's tunnelling factor for a parabolic barrier. A prefactor is one saddle's rate divided by exp(−barrier/kT), so it includes the zero-point energy, which the barrier leaves out. Every method's rate has r²SCAN's prefactor, in which any other mode within 15 cm⁻¹ of zero counts as 15. The modes are the whole cell's, at the lower cutoff. Structures and charges are r²SCAN's. In, Ga and Zn count as bonded to O within 2.65, 2.35 and 2.5 Å, and to H within 2.45, 2.2 and 2.25. A bond to O is broken or made if it passes that by 0.15 Å on both sides. Coordinates are in Å from the O, the vacant site, the H or the middle of two H.", "film's_making": "The film is modelled by 7 cubic, periodic and stoichiometric cells of 177 atoms, with no surface and no hydrogen of their own. A learned potential cooled each from a melt, at 30 K/ps from 1,900 to 700 K, at no pressure. Most compositions were cooled more slowly, but those like this one then tend to crystallise. 1 more of this film's cells was dropped for beginning to crystallise. r²SCAN relaxed the cells to zero pressure, though a cube keeps a shear stress of about 1 GPa, and aged them: it put a vacancy (neutral, and +2) or a proton at each O, or a hydride beside each metal atom, relaxed, undid that and relaxed again, and kept any form that was over 0.04 eV lower with no O–O or metal–metal bond. A wider search can still find lower ones. A sputtered or ALD film isn't made so, and its structure may differ.", "known_errors": "At 34 sites r²SCAN's search was repeated with twice the effort and another seed. Of their 50 lowest barriers, 37 stayed within 0.05 eV. The rest moved by a median of 24%, and three several-fold, mostly as the defect began in another form. At the full cutoff and with opposite finite differences, 12 hops' r²SCAN prefactors moved by 0.08 of a decade (root mean square; 20%), but the harmonic approximation itself wasn't tested. Converged again in cells eight times as large, in r²SCAN at the lower cutoff, 61 barriers moved by 0.10 eV (root mean square; 12% of their mean), and most where the defect rearranges the film widely. Nine more had saddles whose filled level lay over r²SCAN's conduction edge or within 0.3 eV of it, and at least four of those ionised. Even with their electrons kept at the defect, the nine fell by 25% on average (17% in HSE06 at those structures), and two by over 75%. At the same structures, 31 r²SCAN barriers differed in VASP by 0.05 eV (root mean square; 6%). Against the RPA at the same structures, 36 barriers of defects with H were on average 12% lower in r²SCAN, and 7 to 8% in HSE06 and DD-PBE0, while HISS's scattered by 12%. For 24 of bare vacancies, the root mean square difference was 5% in HSE06 and DD-PBE0, 10% in r²SCAN and 14% in HISS. ", "lab_check": "We found no measured barrier or rate that is known to be this defect's, so these values are unchecked. Models of films' anneals and transistors' drift that were built on like calculations have missed their tests against measurements.", "cell": {"atoms": "In60 Ga6 Zn6 O105", "side_Å": 13.34, "film's_density_g/cm³": 6.57}, "site": "cell 1, site 137 (In4), an O that was chosen at random, apart from its cell's others", "charges": [{"charge": "+2", "start": {"vacant_O_site_in_the_perfect_film,_which_isn't_the_chosen_one": {"its_metals_(and_how_many_O_each_has)": "Zn at 2.01 Å (4 O), In at 2.21 Å (6 O), In at 2.21 Å (5 O), In at 2.36 Å (6 O)", "Bader_charge_e": -1.31, "electron's_potential_energy_over_the_mean_at_O_eV": 0.4}}, "search": "19 relaxations at neighbouring places, 37 NEBs and 44 saddles", "hops": [{"hop": "the vacancy moves", "saddles_on_the_way": 2, "film's_change": {"furthest_move": "O by 2.12 Å", "move_over_0.5_Å": "2 O and 2 In", "bonds_broken": "3 In–O", "bonds_made": "4 In–O"}, "saddle": {"its_unstable_mode_moves_most": "O", "moving_O's_metals": "In at 1.96 Å (5 O), In at 1.98 Å (5 O), In at 2.31 Å (6 O)", "atoms_within_3.5_Å_of_the_moving_O_xyz": "O 0.00 0.00 0.00; In -1.00 -1.69 0.09; In 1.32 0.91 -1.16; In -0.36 1.42 1.78; O 1.55 1.89 0.84; O -1.16 -0.57 2.27; O -1.49 2.44 0.16; O -2.88 -0.78 -0.01; In 2.71 0.34 1.78; O 1.41 -0.17 -2.94; In -2.99 1.20 -0.73; O 0.42 2.67 -1.96; O -0.54 -2.84 -1.75; O 3.39 -0.77 0.08", "imaginary_wavenumber_cm⁻¹": 80}, "end": {"metals_about_the_emptied_site": "In3"}, "end_over_the_start_eV": {"r²SCAN": -0.15, "HSE06": -0.03, "DD-PBE0": -0.03, "HISS": 0.11, "HSE06, relaxed": -0.06}, "barrier_eV": {"r²SCAN": 0.44, "HSE06": 0.47, "DD-PBE0": 0.48, "HISS": 0.53, "HSE06, relaxed": 0.46}, "barrier's_range_across_methods": {"eV": 0.09, "percent_of_their_mean": 19}, "zero-point_change_eV": -0.02, "rates": {"100 °C": {"prefactor_THz": 3.9, "log10_of_the_rate_per_second": {"r²SCAN": 6.7, "HSE06": 6.2, "DD-PBE0": 6.2, "HISS": 5.5, "HSE06, relaxed": 6.4}, "range_in_decades": 1.2}, "250 °C": {"prefactor_THz": 3.7, "log10_of_the_rate_per_second": {"r²SCAN": 8.4, "HSE06": 8.0, "DD-PBE0": 8.0, "HISS": 7.5, "HSE06, relaxed": 8.1}, "range_in_decades": 0.9}, "400 °C": {"prefactor_THz": 3.5, "log10_of_the_rate_per_second": {"r²SCAN": 9.3, "HSE06": 9.0, "DD-PBE0": 9.0, "HISS": 8.6, "HSE06, relaxed": 9.1}, "range_in_decades": 0.7}}}, {"hop": "the vacancy moves", "saddles_on_the_way": 1, "film's_change": {"furthest_move": "O by 1.80 Å", "move_over_0.5_Å": "1 O and 1 Zn", "bonds_broken": "3 In–O and 1 Zn–O", "bonds_made": "1 In–O and 1 Zn–O"}, "saddle": {"its_unstable_mode_moves_most": "O", "moving_O's_metals": "In at 2.05 Å (5 O), In at 2.08 Å (5 O), Zn at 2.49 Å (4 O), In at 2.62 Å (6 O)", "atoms_within_3.5_Å_of_the_moving_O_xyz": "O 0.00 0.00 0.00; In 1.47 -0.98 1.04; In -0.55 1.96 0.43; Zn 0.02 0.75 -2.37; In -2.42 -0.75 0.69; O -2.53 1.26 0.12; O -0.27 2.57 -1.55; O -1.74 -2.53 -0.05; O 1.96 -2.38 -0.66; O -1.79 0.03 -2.60; O 1.37 0.19 3.05; O -1.35 2.00 2.46; O 1.04 3.00 1.42", "imaginary_wavenumber_cm⁻¹": 121}, "end": {"metals_about_the_emptied_site": "In4"}, "end_over_the_start_eV": {"r²SCAN": 0.36, "HSE06": 0.39, "DD-PBE0": 0.4, "HISS": 0.5, "HSE06, relaxed": 0.36}, "barrier_eV": {"r²SCAN": 0.55, "HSE06": 0.61, "DD-PBE0": 0.61, "HISS": 0.75, "HSE06, relaxed": 0.6}, "barrier's_range_across_methods": {"eV": 0.2, "percent_of_their_mean": 32}, "zero-point_change_eV": -0.04, "rates": {"100 °C": {"prefactor_THz": 18.0, "log10_of_the_rate_per_second": {"r²SCAN": 5.8, "HSE06": 5.0, "DD-PBE0": 5.0, "HISS": 3.1, "HSE06, relaxed": 5.1}, "range_in_decades": 2.7}, "250 °C": {"prefactor_THz": 15.0, "log10_of_the_rate_per_second": {"r²SCAN": 7.9, "HSE06": 7.3, "DD-PBE0": 7.3, "HISS": 5.9, "HSE06, relaxed": 7.4}, "range_in_decades": 1.9}, "400 °C": {"prefactor_THz": 14.0, "log10_of_the_rate_per_second": {"r²SCAN": 9.0, "HSE06": 8.6, "DD-PBE0": 8.6, "HISS": 7.5, "HSE06, relaxed": 8.6}, "range_in_decades": 1.5}}}, {"hop": "the vacancy moves", "saddles_on_the_way": 1, "film's_change": {"furthest_move": "O by 2.69 Å", "move_over_0.5_Å": "2 O, 1 Zn and 1 In", "bonds_broken": "3 In–O and 1 Zn–O", "bonds_made": "4 In–O and 1 Zn–O"}, "saddle": {"its_unstable_mode_moves_most": "O", "moving_O's_metals": "Zn at 1.98 Å (4 O), In at 2.29 Å (5 O), In at 2.46 Å (6 O)", "atoms_within_3.5_Å_of_the_moving_O_xyz": "O 0.00 0.00 0.00; Zn -1.32 0.31 -1.44; In 1.83 1.00 0.95; In 0.03 -1.48 1.97; O 2.01 -1.04 1.24; In 1.53 -1.97 -0.92; In -1.94 1.24 1.36; O -1.89 2.17 -0.54; O -1.89 -0.73 2.15; O 0.28 -2.99 0.43; O 1.25 2.81 0.14; O -0.27 0.05 -3.13; O -0.50 2.48 2.34", "imaginary_wavenumber_cm⁻¹": 141}, "end": {"metals_about_the_emptied_site": "In4"}, "end_over_the_start_eV": {"r²SCAN": 0.9, "HSE06": 1.02, "DD-PBE0": 1.02, "HISS": 1.19, "HSE06, relaxed": 0.99}, "barrier_eV": {"r²SCAN": 1.08, "HSE06": 1.25, "DD-PBE0": 1.26, "HISS": 1.49, "HSE06, relaxed": 1.24}, "barrier's_range_across_methods": {"eV": 0.41, "percent_of_their_mean": 33}, "zero-point_change_eV": -0.07, "rates": {"100 °C": {"prefactor_THz": 46.0, "log10_of_the_rate_per_second": {"r²SCAN": -0.9, "HSE06": -3.3, "DD-PBE0": -3.3, "HISS": -6.5, "HSE06, relaxed": -3.1}, "range_in_decades": 5.6}, "250 °C": {"prefactor_THz": 36.0, "log10_of_the_rate_per_second": {"r²SCAN": 3.2, "HSE06": 1.5, "DD-PBE0": 1.4, "HISS": -0.8, "HSE06, relaxed": 1.6}, "range_in_decades": 4.0}, "400 °C": {"prefactor_THz": 32.0, "log10_of_the_rate_per_second": {"r²SCAN": 5.4, "HSE06": 4.1, "DD-PBE0": 4.1, "HISS": 2.4, "HSE06, relaxed": 4.2}, "range_in_decades": 3.1}}}]}], "note_on_the_runs": "A run of rough relaxations has up to four, with the time of all and the steps of the longest.", "run_times": ["rough r²SCAN relaxations of a search, in our DFT code, 6 runs (176 atoms): 269 to 464 s each on 8 vCPUs (AMD EPYC, Intel Xeon).", "rough r²SCAN bands, with their saddles and descents, in our DFT code, 37 runs (176 atoms): 192 to 1,437 s each on 8 vCPUs (AMD EPYC, Intel Xeon).", "r²SCAN saddle search and single point, in our DFT code, 3 runs (176 atoms): 351 to 448 s each on 8 vCPUs (AMD EPYC).", "single points in HSE06, DD-PBE0, HISS, with the search for lower states, in our DFT code, 6 runs (176 atoms): 38 to 91 s each on one H200.", "HSE06 saddle search and single point, in our DFT code, 3 runs (176 atoms): 29 to 30 s each on one H200.", "r²SCAN relaxation and single point, in our DFT code, 3 runs (176 atoms): 303 to 521 s each on 8 vCPUs (AMD EPYC).", "HSE06 relaxation and single point, in our DFT code, 3 runs (176 atoms): 21 to 27 s each on one H200.", "the whole cell's rough r²SCAN force constants, by finite differences, in our DFT code, 4 runs (176 atoms): 194 to 260 s each on one H200.", "the whole cell's rough r²SCAN force constants, by finite differences, in our DFT code (176 atoms): 223 s on one H100.", "single points in r²SCAN, HSE06, DD-PBE0, HISS, with the search for lower states, in our DFT code, 2 runs (176 atoms): 45 to 107 s each on one H100."]}